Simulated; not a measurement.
{"formula": "Sr3TaP3O", "space_group": "Pnma", "property": "phonon spectrum", "method": {"name": "harmonic phonons by finite displacements in r²SCAN+rVV10", "program": "The DFT code for the forces and phonopy 4.13 for the interpolation, with our own scripts for the force constants and sums", "known_error": "In our tests of r²SCAN on insulators without moments, the highest optical frequency at Γ, without any longitudinal shift, was typically 1.3% from the measured one (91 crystals) and the entropy at 298 K 1.2% (62), with nine in ten within about 6 and 4%, but one soft polar mode was 30% too low."}, "notes": ["The force constants are from frozen waves at 8 distinct wavevectors, on a superlattice that is at least 12 Å across.", "The LO–TO splitting is from Born charges and ε∞ found by perturbation theory with r²SCAN.", "The optical frequencies at Γ are without the shift of the longitudinal modes.", "The sums over the modes are given whether or not the crystal survives to each temperature, and leave out anharmonicity and thermal expansion.", "An instability between the calculated wavevectors could be missed, as could a weak one to a uniform strain.", "The Debye temperature is that of a Debye spectrum with the same mean frequency, and can lie far from the usual one, which rests on the sound waves.", "The dispersion's lines are in the reciprocal axes of the conventional cell, and run from Γ up to the wave that doubles the primitive cell. A point with * is interpolated, which is least sure for the lowest branches, and can make a real mode imaginary. At ζ = 0 the longitudinal modes have their shift for that direction. Only the lowest and the highest modes are listed, and … stands for the rest.", "Wavevectors q are in the reciprocal axes of the conventional cell.", "The values leave out spin–orbit coupling.", "The remaining notes are on the crystal's structure and ground state.", "The gap in r²SCAN+rVV10 is typically 20 to 30% too narrow, by our tests."], "structure": {"cell": {"a": 6.275, "b": 10.483, "c": 12.683}, "sites": [["Sr", "4c", 0.2332, 0.25, 0.1312], ["Sr", "8d", 0.2499, 0.542, 0.3707], ["Ta", "4c", 0.163, 0.25, 0.5497], ["P", "4c", 0.2384, 0.25, 0.3673], ["P", "8d", 0.2393, 0.55, 0.1231], ["O", "4c", 0.3641, 0.25, 0.9455]], "relaxed_in": "r²SCAN+rVV10", "starting_structure": "a guess, made by putting other elements into another crystal's structure, and relaxing or resizing it with learned potentials"}, "values": {"has_imaginary_modes": false, "highest_frequency_cm-1": 696, "optical_frequencies_at_gamma_cm-1": [30, 45, 48, 64, 64, 68, 70, 71, 72, 74, 77, 80, 81, 88, 89, 89, 94, 96, 96, 100, 100, 103, 106, 107, 112, 115, 119, 119, 126, 128, 128, 131, 133, 137, 140, 140, 141, 145, 148, 150, 153, 165, 166, 166, 170, 170, 171, 172, 175, 179, 183, 187, 189, 193, 199, 200, 200, 200, 203, 207, 207, 210, 214, 218, 224, 235, 236, 238, 239, 333, 335, 337, 337, 357, 360, 363, 366, 374, 384, 384, 384, 385, 390, 408, 412, 418, 418, 420, 427, 672, 672, 673, 676], "highest_longitudinal_frequency_at_gamma_cm-1": 696, "frequencies_at_zone_boundary_cm-1": {"q = (0, 0, 1/2)": [23, 23, 29, 29, 57, 57, 67, 67, 68, 68, 70, 70, 71, 71, 79, 79, 82, 82, 89, 89, 92, 92, 95, 95, 108, 108, 116, 116, 117, 117, 122, 122, 130, 130, 133, 133, 140, 140, 142, 142, 145, 145, 152, 152, 167, 167, 170, 170, 170, 170, 175, 175, 187, 187, 190, 190, 195, 195, 202, 202, 202, 202, 203, 203, 212, 212, 221, 221, 237, 237, 237, 237, 334, 334, 338, 338, 358, 358, 365, 365, 377, 377, 383, 383, 402, 402, 412, 412, 420, 420, 428, 428, 672, 672, 675, 675], "q = (0, 1/2, 0)": [35, 35, 37, 37, 60, 60, 61, 61, 71, 71, 74, 74, 80, 80, 83, 83, 88, 88, 92, 92, 99, 99, 102, 102, 104, 104, 106, 106, 111, 111, 122, 122, 124, 124, 126, 126, 136, 136, 146, 146, 151, 151, 154, 154, 163, 163, 168, 168, 171, 171, 171, 171, 184, 184, 185, 185, 195, 195, 199, 199, 202, 202, 204, 204, 215, 215, 219, 219, 239, 239, 245, 245, 335, 335, 335, 335, 361, 361, 366, 366, 381, 381, 385, 385, 392, 392, 418, 418, 418, 418, 432, 432, 672, 672, 674, 674], "q = (0, 1/2, 1/2)": [43, 43, 46, 46, 48, 48, 62, 62, 75, 75, 77, 77, 82, 82, 83, 83, 85, 85, 88, 88, 95, 95, 97, 97, 106, 106, 107, 107, 113, 113, 116, 116, 124, 124, 132, 132, 136, 136, 145, 145, 154, 154, 154, 154, 167, 167, 168, 168, 171, 171, 172, 172, 181, 181, 187, 187, 195, 195, 199, 199, 199, 199, 203, 203, 217, 217, 217, 217, 239, 239, 245, 245, 335, 335, 337, 337, 361, 361, 366, 366, 384, 384, 385, 385, 388, 388, 415, 415, 421, 421, 431, 431, 672, 672, 673, 673], "q = (1/2, 0, 0)": [46, 46, 56, 56, 76, 76, 79, 79, 83, 83, 87, 87, 91, 91, 92, 92, 96, 96, 98, 98, 102, 102, 102, 102, 106, 106, 111, 111, 118, 118, 118, 118, 124, 124, 132, 132, 144, 144, 144, 144, 147, 147, 155, 155, 165, 165, 167, 167, 169, 169, 179, 179, 182, 182, 189, 189, 194, 194, 197, 197, 200, 200, 203, 203, 220, 220, 231, 231, 236, 236, 240, 240, 335, 335, 337, 337, 361, 361, 367, 367, 382, 382, 383, 383, 388, 388, 400, 400, 416, 416, 418, 418, 677, 677, 688, 688], "q = (1/2, 0, 1/2)": [47, 47, 66, 66, 75, 75, 80, 80, 81, 81, 86, 86, 86, 86, 94, 94, 95, 95, 99, 99, 101, 101, 104, 104, 105, 105, 111, 111, 112, 112, 121, 121, 124, 124, 132, 132, 144, 144, 146, 146, 148, 148, 152, 152, 166, 166, 170, 170, 170, 170, 179, 179, 181, 181, 186, 186, 195, 195, 198, 198, 202, 202, 203, 203, 220, 220, 228, 228, 237, 237, 239, 239, 336, 336, 338, 338, 362, 362, 365, 365, 384, 384, 387, 387, 390, 390, 394, 394, 416, 416, 418, 418, 677, 677, 687, 687], "q = (1/2, 1/2, 0)": [65, 65, 65, 65, 78, 78, 78, 78, 85, 85, 85, 85, 88, 88, 88, 88, 97, 97, 97, 97, 105, 105, 105, 105, 111, 111, 111, 111, 114, 114, 114, 114, 129, 129, 129, 129, 143, 143, 143, 143, 149, 149, 149, 149, 167, 167, 167, 167, 176, 176, 176, 176, 183, 183, 183, 183, 197, 197, 197, 197, 203, 203, 203, 203, 219, 219, 219, 219, 241, 241, 241, 241, 336, 336, 336, 336, 367, 367, 367, 367, 382, 382, 382, 382, 395, 395, 395, 395, 417, 417, 417, 417, 681, 681, 681, 681], "q = (1/2, 1/2, 1/2)": [69, 69, 69, 69, 76, 76, 76, 76, 84, 84, 84, 84, 89, 89, 89, 89, 94, 94, 94, 94, 106, 106, 106, 106, 111, 111, 111, 111, 114, 114, 114, 114, 129, 129, 129, 129, 140, 140, 140, 140, 154, 154, 154, 154, 166, 166, 166, 166, 175, 175, 175, 175, 182, 182, 182, 182, 198, 198, 198, 198, 203, 203, 203, 203, 218, 218, 218, 218, 242, 242, 242, 242, 337, 337, 337, 337, 367, 367, 367, 367, 382, 382, 382, 382, 395, 395, 395, 395, 417, 417, 417, 417, 681, 681, 681, 681]}, "dispersion_cm-1": {"(ζ, 0, 0)": {"ζ = 0": [0, 0, 0, 30, 45, 48, 64, 64, 68, 70, 71, 72, 74, 77, 80, 81, 88, "…", 428, 672, 672, 676, 696], "ζ = 1/4*": [29, 30, 41, 60, 62, 68, 69, 71, 72, 76, 79, 82, 84, 85, 88, "…", 422, 674, 675, 681, 693], "ζ = 1/2": [46, 46, 56, 56, 76, 76, 79, 79, 83, 83, 87, 87, 91, 91, 93, 93, 96, 96, 98, 98, 102, 102, 102, 102, 106, 106, 111, 111, 118, 118, "…", 400, 400, 416, 416, 418, 418, 677, 677, 688, 688]}, "(0, ζ, 0)": {"ζ = 0": [0, 0, 0, 30, 45, 48, 64, 64, 68, 70, 71, 73, 74, 77, 80, 81, 88, "…", 435, 672, 672, 673, 676], "ζ = 1/4*": [16, 18, 40, 45, 49, 51, 55, 56, 71, 71, 73, 77, 77, 78, 78, "…", 434, 672, 672, 673, 675], "ζ = 1/2": [35, 35, 37, 37, 60, 60, 61, 61, 71, 71, 74, 74, 80, 80, 83, 83, 88, 88, 92, 92, 99, 99, 102, 102, 104, 104, 106, 106, 111, 111, "…", 392, 392, 418, 418, 418, 418, 432, 432, 672, 672, 674, 674]}, "(0, 0, ζ)": {"ζ = 0": [0, 0, 0, 30, 45, 48, 64, 64, 68, 70, 71, 72, 74, 77, 80, 81, 88, "…", 429, 672, 672, 673, 676], "ζ = 1/4*": [12, 15, 28, 29, 40, 55, 65, 67, 68, 69, 70, 71, 72, 76, 80, "…", 428, 672, 672, 674, 676], "ζ = 1/2": [23, 23, 29, 29, 57, 57, 67, 67, 68, 68, 70, 70, 71, 71, 79, 79, 82, 82, 89, 89, 92, 92, 95, 95, 108, 108, 116, 116, 117, 117, "…", 412, 412, 420, 420, 428, 428, 672, 672, 675, 675]}}, "density_of_states": {"bin_width_cm-1": 40, "percent_of_modes": [1, 10, 22, 13, 17, 11, 2, 0, 5, 10, 6, 0, 0, 0, 0, 0, 3, 1]}, "mean_frequency_cm-1": 212, "mean_frequency_by_element_cm-1": {"Sr": 120, "Ta": 156, "P": 248, "O": 435}, "debye_temperature_of_the_mean_frequency_K": 406, "widest_gap_cm-1": 237, "branch_groups": [{"branches": 72, "range_cm-1": [0, 251], "kinetic_energy_percent": {"Sr": 50, "P": 35, "Ta": 14}}, {"branches": 4, "range_cm-1": [333, 338], "kinetic_energy_percent": {"O": 88}}, {"branches": 16, "range_cm-1": [357, 435], "kinetic_energy_percent": {"P": 65, "O": 24}}, {"branches": 4, "range_cm-1": [672, 696], "kinetic_energy_percent": {"O": 92}}], "zero_point_energy_meV_per_atom": 39.4, "vibrational_free_energy_meV_per_atom": {"50 K": 39, "100 K": 35, "200 K": 18, "298 K": -10, "600 K": -136, "1000 K": -361}, "vibrational_entropy_J_per_K_mol_atoms": {"50 K": 3.4, "100 K": 10.7, "200 K": 22.7, "298 K": 31.2, "600 K": 47.6, "1000 K": 60.1}, "isochoric_heat_capacity_J_per_K_mol_atoms": {"50 K": 6.9, "100 K": 14.1, "200 K": 20.1, "298 K": 22.3, "600 K": 24.2, "1000 K": 24.7}, "isochoric_specific_heat_at_298_K_J_per_g_K": 0.323, "mean_on_site_force_constant_N_per_m": {"Sr": 85, "Ta": 447, "P": 133, "O": 207}, "rms_displacement_along_one_axis_at_298_K_Å": {"Sr": 0.099, "Ta": 0.078, "P": 0.099, "O": 0.093}, "rms_displacement_along_one_axis_at_0_K_Å": {"Sr": 0.043, "Ta": 0.031, "P": 0.053, "O": 0.056}, "rms_displacement_by_axis_at_298_K_Å": {"Sr": {"a": 0.097, "b": 0.097, "c": 0.102}, "Ta": {"a": 0.076, "b": 0.079, "c": 0.079}, "P": {"a": 0.101, "b": 0.097, "c": 0.101}, "O": {"a": 0.085, "b": 0.094, "c": 0.099}}}, "ground_state": {"method": "r²SCAN+rVV10", "program": "dft", "energy_above_hull_meV_per_atom": 0, "magnetic_order": "none"}, "notes_on_the_results": {"notes": ["The zone's boundary is listed only where a wave doubles the cell. The softest mode there has 47% of its kinetic energy on Sr, 33% on Ta and 18% on P, and moves the atoms mostly along b."]}, "run_times": {"this_property": ["r²SCAN+rVV10 single point, 121 runs: from 21 s (32 atoms, 32 k-points) to 2.0 min (64 atoms, 16 k-points) on 16 vCPUs, summing to 1.9 h.", "r²SCAN DFPT permittivity and Born charges with their ground state (32 atoms, 24 k-points, further k-points of its own for the field's response): 57 s on 16 vCPUs (Intel Xeon).", "phonopy, phonon spectrum and thermal properties from given force constants (32 atoms): 4 s on 4 vCPUs (AMD EPYC).", "phonopy, phonon density of states from given force constants (32 atoms): 2 s on 4 vCPUs (AMD EPYC).", "phonopy, phonon dispersion from given force constants (32 atoms): 1 s on 4 vCPUs (AMD EPYC).", "Together these used 31 vCPU-hours."]}}